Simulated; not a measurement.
{"subject": "Diffusion of In along the coincidence interface of Ru(0001) with Ti-terminated TiN(111)", "series": ["Solutes and the host's own atoms diffusing along the coincidence interface of Ru(0001) with Ti-terminated TiN(111), in which the moving element changes", "Diffusion of In along interfaces of Ru (hcp), in which the liner or cap changes"], "method": "Plane-wave PAW r²SCAN, at a cutoff of 510 eV, with no spin–orbit coupling, zero-point energy, tunnelling or entropy. The periodic cell has 187 sites and one defect, 10.8 Å from its images. Its size is fixed, as are the atoms at its second interface, 12.9 Å away through the Ru and 9.5 Å on the other side. The perfect crystal's cell has 96 sites, and meshes that are about as dense. A learned potential proposed the defect's forms and the hops between them, some of several atoms at once, from 4.5 Å into the Ru, where heights are negative, to 1.0 Å beyond the interface. The guest wasn't tried on the sites of the TiN or inside that, where it may lie lower. An optimiser of ours then relaxed on r²SCAN's forces the forms that might be lowest, and the forms and saddles of the lowest routes, aiming at 0.03 eV/Å, on 4 k-points and with a Gaussian smearing of 0.25 eV. Those runs had no spin. It passed by those of the host's hops that the potential, corrected by the case's DFT results, put about 0.3 eV or more under their route's top. Hops in which atoms pass from site to site in a ring round the cell were left out. Each relaxed hop was traced from end to end, in steps that move no atom by more than about 1 Å, so a short one may have no points but its ends and its top. No frequencies were calculated. Each energy is a single point on 25 k-points, with a search for lower electronic states, extrapolated from a smearing of 0.15 eV. There the program solves a few k-points and interpolates to the rest, and the search's trials take a coarser mesh. The other methods are such single points on r²SCAN's deciding structures, on 25 k-points, scaled to their own volume of Ru: PBEsol (480 eV, lengths × 0.9954) and RPBE (480 eV, lengths × 1.0116). Lengths, charges and moments are r²SCAN's. A route is a chain of hops that carries In on without end, at least partly along the named direction, and its migration barrier is its highest point over that defect's lowest form. A guest and its vacancy or extra atom travel together, within about half the cell's width, so routes on which they part are left out. Each activation energy counts from the lowest state in its own cell, so where the interface binds the mover it can have a higher one than the crystal and still carry more. An activation energy adds the cost of forming that defect from the lowest state of In in the same cell, with the host's atoms taken from or given to the perfect crystal.", "known_errors": "In random cases without a gap, a second search, twice as hard and on another potential, changed the easiest direction's value by 0.03 eV on average (2% of the mean value), and by over 0.1 eV in 4 of 32, and the other direction's by 0.02 eV on average (1% of the mean value), and by over 0.1 eV in 3 of 32. In tests, mostly of metals' grain boundaries, a new search in a cell of about twice the area changed the easiest direction's value by 0.15 eV on average (8% of the mean value), and by over 0.1 eV in 7 of 12, and the other direction's by 0.13 eV on average (6% of the mean value), and by over 0.1 eV in 3 of 11. One ordered boundary or interface at 0 K isn't a real one, which is more disordered and has many routes.", "lab_check": "This sort missed its lab check, of activation energies along wires' interfaces. Differences between liners or caps were off by 0.39 eV, or 128% of their measured size. Real liners and caps are often amorphous, and ours are crystals.", "clean_interface": {"method": "r²SCAN", "surface_cells_of_wire_and_partner": [16, 13], "angle_between_their_shortest_lattice_vectors_deg": 13.9, "wire_strain_percent": 0, "partner_principal_strains_percent": [0.3, 0.3], "wire_thickness_A": 12.9, "partner_thickness_A": 9.5, "wire_atoms_in_a_full_layer": 16, "wire_atoms_added_at_the_interface": 0, "wires_outer_layers": [{"atoms": 16, "spacing_from_the_partners_first_layer_A": 2.24}], "pairs_across_the_interface": {"Ru-N": {"shortest_A": 3.45}, "Ru-Ti": {"shortest_A": 2.41, "within_3.67_A": {"pairs_per_nm2": 53.3, "mean_A": 2.99}}}, "work_of_separation_J_m2": 5.19, "work_of_parting_one_layer_within_the_wire_J_m2": 4.95, "found_by": "learned potentials' searches over translations and the number of the wire's atoms, with the lowest forms relaxed in r²SCAN. The orientation and termination were chosen, and the interface was kept sharp."}, "in_the_perfect_crystal": [{"defect": "In on a site", "searched": {"PET-MAD": {"starts": 5, "forms": 1}, "r²SCAN": {"forms": 1}}, "forms": [{"form": "A", "In": {"neighbours_A": {"Ru": [2.72, 2.72, 2.72, 2.72, 2.72, 2.72, 2.76, 2.76, 2.76, 2.76, 2.77, 2.77]}, "next_atom_beyond_those_A": 3.78, "Voronoi_volume_A3": 14.6, "from_the_nearest_Ru_site_A": 0.0, "Bader_charge_e": 0.59}, "over_the_lowest_form_eV": {"r²SCAN": 0.0}}], "lowest_form_over_the_lowest_state_of_In_here_eV": {"r²SCAN": 0.0, "PBEsol": 0.0, "RPBE": 0.0}}, {"defect": "In in place of Ru, with one Ru vacancy", "searched": {"PET-MAD": {"starts": 40, "forms": 9, "paths": 34}, "r²SCAN": {"forms": 3, "paths": 3, "further_tops_looked_at": 1}}, "forms": [{"form": "A", "In": {"neighbours_A": {"Ru": [2.67, 2.67, 2.7, 2.7, 2.76, 2.76, 2.77, 2.82, 2.82, 2.83, 2.83]}, "next_atom_beyond_those_A": 3.67, "Voronoi_volume_A3": 16.2, "from_the_nearest_Ru_site_A": 0.16, "Bader_charge_e": 0.57}, "emptiest_Ru_site_before_it_was_emptied": {"neighbours_A": {"Ru": [2.64, 2.64, 2.64, 2.64, 2.64, 2.64, 2.7, 2.7, 2.7, 2.7, 2.7, 2.7]}, "next_atom_beyond_those_A": 3.78, "Voronoi_volume_A3": 13.5}, "nearest_atom_to_that_site_now_A": 2.48, "In_to_that_A": 2.48, "over_the_lowest_form_eV": {"r²SCAN": 0.0}}, {"form": "B", "In": {"neighbours_A": {"Ru": [2.68, 2.68, 2.71, 2.71, 2.71, 2.73, 2.77, 2.77, 2.81, 2.82, 2.91]}, "next_atom_beyond_those_A": 3.66, "Voronoi_volume_A3": 16.0, "from_the_nearest_Ru_site_A": 0.14, "Bader_charge_e": 0.55}, "emptiest_Ru_site_before_it_was_emptied": {"neighbours_A": {"Ru": [2.64, 2.64, 2.64, 2.64, 2.64, 2.64, 2.7, 2.7, 2.7, 2.7, 2.7, 2.7]}, "next_atom_beyond_those_A": 3.78, "Voronoi_volume_A3": 13.5}, "nearest_atom_to_that_site_now_A": 2.57, "In_to_that_A": 2.57, "over_the_lowest_form_eV": {"r²SCAN": 0.08}}], "lowest_form_over_the_lowest_state_of_In_here_eV": {"r²SCAN": 2.29, "PBEsol": 2.49, "RPBE": 2.14}, "main_hops": [{"hop": 1, "between_forms": ["B", "B"], "atoms_that_move_A": [["In", 2.43]], "In_at_the_top": {"neighbours_A": {"Ru": [2.48, 2.53, 2.53, 2.59, 2.91, 2.91, 2.91, 2.91]}, "next_atom_beyond_those_A": 3.49, "Voronoi_volume_A3": 17.8, "Bader_charge_e": 0.62}, "top_over_its_two_ends_eV": {"r²SCAN": [0.97, 0.97]}, "top_over_the_lowest_form_eV": {"r²SCAN": 1.05}}, {"hop": 2, "between_forms": ["B", "one that isn't listed"], "atoms_that_move_A": [["Ru", 2.6]], "Ru_at_the_top": {"neighbours_A": {"Ru": [2.39, 2.44, 2.44, 2.53, 2.79, 2.79, 2.84, 2.84]}, "next_atom_beyond_those_A": 3.44, "Voronoi_volume_A3": 16.8, "Bader_charge_e": 0.07}, "top_over_the_lowest_form_eV": {"r²SCAN": 2.45}}, {"hop": 3, "between_forms": ["B", "B"], "atoms_that_move_A": [["Ru", 2.8]], "Ru_at_the_top": {"neighbours_A": {"Ru": [2.34, 2.48, 2.48, 2.79, 2.79, 2.79, 2.79], "In": [2.63]}, "next_atom_beyond_those_A": 3.43, "Voronoi_volume_A3": 16.9, "Bader_charge_e": 0.0}, "top_over_its_two_ends_eV": {"r²SCAN": [2.39, 2.39]}, "top_over_the_lowest_form_eV": {"r²SCAN": 2.47}}], "lowest_route_in_any_direction": {"hops_in_a_repeat": 5, "repeat_A": 2.7, "highest_hop": 3, "migration_barrier_eV": {"r²SCAN": 2.47, "PBEsol": 2.56, "RPBE": 2.29}}}, {"defect": "In as an interstitial, or on a site beside an interstitial Ru atom", "not_calculated": "The learned potential put this defect's forms, and any routes that it found, over 1 eV above another's."}], "at_the_interface": [{"defect": "In on a site", "searched": {"PET-MAD": {"starts": 28, "forms": 12}, "r²SCAN": {"forms": 5}}, "forms": [{"form": "A", "In": {"height_A": -1.08, "neighbours_A": {"Ru": [2.72, 2.73, 2.74, 2.77, 2.77, 2.79, 2.79, 2.82, 2.86], "Ti": [2.78, 2.79, 3.03]}, "next_atom_beyond_those_A": 3.65, "Voronoi_volume_A3": 15.5, "from_the_nearest_Ru_site_A": 0.03, "Bader_charge_e": 0.09}, "over_the_lowest_form_eV": {"r²SCAN": 0.0}}], "lowest_form_over_the_lowest_state_of_In_here_eV": {"r²SCAN": 0.0, "PBEsol": 0.0, "RPBE": 0.0}}, {"defect": "In in place of Ru, with one Ru vacancy", "searched": {"PET-MAD": {"starts": 292, "forms": 265, "paths": 520}, "r²SCAN": {"forms": 30, "paths": 22, "further_tops_looked_at": 5}}, "forms": [{"form": "A", "In": {"height_A": -1.1, "neighbours_A": {"Ti": [2.66, 2.89], "Ru": [2.68, 2.69, 2.72, 2.73, 2.77, 2.84, 2.95, 2.99]}, "next_atom_beyond_those_A": 3.34, "Voronoi_volume_A3": 16.9, "from_the_nearest_Ru_site_A": 0.21, "Bader_charge_e": 0.05}, "emptiest_Ru_site_before_it_was_emptied": {"height_A": -1.21, "neighbours_A": {"Ti": [2.41], "Ru": [2.59, 2.59, 2.63, 2.67, 2.67, 2.68, 2.68, 2.69, 2.75]}, "next_atom_beyond_those_A": 3.48, "Voronoi_volume_A3": 14.1}, "nearest_atom_to_that_site_now_A": 2.21, "In_to_that_A": 2.45, "over_the_lowest_form_eV": {"r²SCAN": 0.0}}, {"form": "B", "In": {"height_A": -1.09, "neighbours_A": {"Ru": [2.7, 2.7, 2.74, 2.76, 2.77, 2.82, 2.84, 3.02], "Ti": [2.75, 2.83, 2.98]}, "next_atom_beyond_those_A": 3.64, "Voronoi_volume_A3": 17.0, "from_the_nearest_Ru_site_A": 0.12, "Bader_charge_e": 0.0}, "emptiest_Ru_site_before_it_was_emptied": {"height_A": -1.08, "neighbours_A": {"Ru": [2.64, 2.65, 2.68, 2.68, 2.7, 2.7, 2.72, 2.74, 2.8], "Ti": [2.68, 2.7, 3.03]}, "next_atom_beyond_those_A": 3.63, "Voronoi_volume_A3": 14.2}, "nearest_atom_to_that_site_now_A": 2.59, "In_to_that_A": 2.59, "over_the_lowest_form_eV": {"r²SCAN": 0.95}}, {"form": "C", "In": {"height_A": -1.09, "neighbours_A": {"Ru": [2.71, 2.72, 2.75, 2.75, 2.75, 2.82, 2.86, 2.89], "Ti": [2.75, 2.79, 3.08]}, "next_atom_beyond_those_A": 3.63, "Voronoi_volume_A3": 16.8, "from_the_nearest_Ru_site_A": 0.07, "Bader_charge_e": 0.01}, "emptiest_Ru_site_before_it_was_emptied": {"height_A": -1.08, "neighbours_A": {"Ru": [2.64, 2.65, 2.68, 2.68, 2.7, 2.7, 2.72, 2.74, 2.8], "Ti": [2.68, 2.7, 3.03]}, "next_atom_beyond_those_A": 3.63, "Voronoi_volume_A3": 14.2}, "nearest_atom_to_that_site_now_A": 2.63, "In_to_that_A": 2.63, "over_the_lowest_form_eV": {"r²SCAN": 0.98}}, {"form": "D", "In": {"height_A": -1.08, "neighbours_A": {"Ru": [2.71, 2.71, 2.75, 2.75, 2.78, 2.78, 2.81, 2.82, 2.86], "Ti": [2.77, 2.79, 3.04]}, "next_atom_beyond_those_A": 3.64, "Voronoi_volume_A3": 15.4, "from_the_nearest_Ru_site_A": 0.03, "Bader_charge_e": 0.09}, "emptiest_Ru_site_before_it_was_emptied": {"height_A": -1.1, "neighbours_A": {"Ti": [2.55, 2.86], "Ru": [2.64, 2.65, 2.65, 2.66, 2.67, 2.68, 2.73, 2.73, 2.79]}, "next_atom_beyond_those_A": 3.27, "Voronoi_volume_A3": 14.3}, "nearest_atom_to_that_site_now_A": 2.43, "In_to_that_A": 4.72, "over_the_lowest_form_eV": {"r²SCAN": 1.0}}], "lowest_form_over_the_lowest_state_of_In_here_eV": {"r²SCAN": 1.34, "PBEsol": 1.46, "RPBE": 1.24}, "main_hops": [{"hop": 1, "between_forms": ["B", "C"], "atoms_that_move_A": [["In", 2.52]], "In_at_the_top": {"height_A": -1.08, "neighbours_A": {"Ru": [2.53, 2.55, 2.64, 2.86, 2.94], "Ti": [2.62, 3.0, 3.16]}, "next_atom_beyond_those_A": 3.46, "Voronoi_volume_A3": 19.0, "Bader_charge_e": 0.14}, "top_over_its_two_ends_eV": {"r²SCAN": [0.95, 0.92]}, "top_over_the_lowest_form_eV": {"r²SCAN": 1.9}}, {"hop": 2, "between_forms": ["one that isn't listed", "one that isn't listed"], "atoms_that_move_A": [["Ru", 2.53]], "Ru_at_the_top": {"height_A": -0.95, "neighbours_A": {"Ru": [2.53, 2.53, 2.59], "Ti": [2.53, 2.65]}, "next_atom_beyond_those_A": 2.95, "Voronoi_volume_A3": 17.0, "Bader_charge_e": -0.65}, "top_over_the_lowest_form_eV": {"r²SCAN": 2.35}}, {"hop": 3, "between_forms": ["one that isn't listed", "one that isn't listed"], "atoms_that_move_A": [["Ru", 3.02]], "Ru_at_the_top": {"height_A": -0.9, "neighbours_A": {"Ti": [2.34, 2.84, 2.88], "Ru": [2.41, 2.56], "In": [2.59]}, "next_atom_beyond_those_A": 3.15, "Voronoi_volume_A3": 17.4, "Bader_charge_e": -0.73}, "top_over_the_lowest_form_eV": {"r²SCAN": 2.39}}, {"hop": 4, "between_forms": ["one that isn't listed", "C"], "atoms_that_move_A": [["Ru", 2.59]], "Ru_at_the_top": {"height_A": -0.9, "neighbours_A": {"Ru": [2.46, 2.53, 2.56, 3.07, 3.09], "Ti": [2.54, 2.57, 2.82]}, "next_atom_beyond_those_A": 3.22, "Voronoi_volume_A3": 17.6, "Bader_charge_e": -0.64}, "top_over_the_lowest_form_eV": {"r²SCAN": 2.43}}, {"hop": 5, "between_forms": ["C", "D"], "atoms_that_move_A": [["Ru", 2.53]], "Ru_at_the_top": {"height_A": -0.96, "neighbours_A": {"Ti": [2.51, 2.66], "Ru": [2.52, 2.52, 2.64]}, "next_atom_beyond_those_A": 2.94, "Voronoi_volume_A3": 17.3, "Bader_charge_e": -0.65}, "top_over_its_two_ends_eV": {"r²SCAN": [1.48, 1.46]}, "top_over_the_lowest_form_eV": {"r²SCAN": 2.46}}], "lowest_route_along_[2-1-10]": {"hops_in_a_repeat": 27, "repeat_A": {"[2-1-10]": 5.41, "[01-10]": 9.37}, "highest_hop": 5, "migration_barrier_eV": {"r²SCAN": 2.46, "PBEsol": 2.56, "RPBE": 2.3}}, "lowest_route_along_[01-10]": {"hops_in_a_repeat": 27, "repeat_A": {"[2-1-10]": 5.41, "[01-10]": 9.37}, "highest_hop": 5, "migration_barrier_eV": {"r²SCAN": 2.46, "PBEsol": 2.56, "RPBE": 2.3}}}, {"defect": "In as an interstitial, or on a site beside an interstitial Ru atom", "not_calculated": "The learned potential put this defect's forms, and any routes that it found, over 1 eV above another's."}], "result": {"in the perfect crystal": {"carried_in_r²SCAN_by": "In in place of Ru, with one Ru vacancy", "activation_energy_eV": {"r²SCAN": 4.77, "PBEsol": 5.04, "RPBE": 4.43}}, "along [2-1-10]": {"carried_in_r²SCAN_by": "In in place of Ru, with one Ru vacancy", "activation_energy_eV": {"r²SCAN": 3.8, "PBEsol": 4.02, "RPBE": 3.54}}, "along [01-10]": {"carried_in_r²SCAN_by": "In in place of Ru, with one Ru vacancy", "activation_energy_eV": {"r²SCAN": 3.8, "PBEsol": 4.02, "RPBE": 3.54}}, "easiest_top_over_the_lowest_state_in_the_perfect_crystal_eV": {"r²SCAN": 3.07, "PBEsol": 3.19, "RPBE": 2.83}, "easiest_direction_less_the_perfect_crystal_eV": {"r²SCAN": -0.97, "PBEsol": -1.03, "RPBE": -0.89}, "with_the_segregation_energy_counted": {"about": "That difference plus the segregation energy is the change in the activation energy of the flux of In, while it's dilute and in equilibrium with the perfect crystal. A strongly bound one soon fills its sites, and then gains less.", "easiest_direction_less_the_perfect_crystal_eV": {"r²SCAN": -1.69, "PBEsol": -1.86, "RPBE": -1.61}, "agreement": "The methods agree on the sign. In r²SCAN, PBEsol and RPBE that flux has a lower activation energy along the interface. They span 0.25 eV, or 13% of the largest."}, "log10_rates": {"about": "The common logarithm of (kT/h) exp(−E/kT), per second, with that activation energy as E. The prefactor is assumed, and entropies and correlation are left out, so it may be off by a few powers of ten.", "at_100_C": {"easiest direction": {"r²SCAN": -38.4, "PBEsol": -41.4, "RPBE": -34.9, "spread": 6.5}, "perfect crystal": {"r²SCAN": -51.5, "PBEsol": -55.2, "RPBE": -46.9, "spread": 8.3}}, "at_400_C": {"easiest direction": {"r²SCAN": -15.3, "PBEsol": -17.0, "RPBE": -13.4, "spread": 3.6}, "perfect crystal": {"r²SCAN": -22.6, "PBEsol": -24.6, "RPBE": -20.0, "spread": 4.6}}}}, "structures": {"of": "In in place of Ru, with one Ru vacancy, at the interface, relaxed in r²SCAN", "cell_A": [[10.8172, 0.0, 0.0], [-5.4086, 9.368, 0.0], [5.4086, -3.1227, 22.3658]], "interface_at_z_A": 11.18, "symbols": "N N N N N N N N N N N N N Ti Ti Ti Ti Ti Ti Ti Ti Ti Ti Ti Ti Ti Ru Ru Ru Ru Ru Ru Ru Ru Ru Ru Ru Ru Ru Ru Ru Ru Ti Ti Ti Ti Ti Ti Ti Ti Ti Ti Ti Ti Ti N N N N N N N N N N N N N Ti Ti Ti Ti Ti Ti Ti Ti Ti Ti Ti Ti Ti N N N N N N N N N N N N N Ti Ti Ti Ti Ti Ti Ti Ti Ti Ti Ti Ti Ti Ru Ru Ru Ru Ru Ru Ru Ru Ru Ru Ru Ru Ru Ru Ru Ru Ru Ru Ru Ru Ru Ru Ru Ru Ru Ru Ru Ru Ru Ru Ru Ru Ru Ru Ru Ru Ru Ru Ru Ru Ru Ru Ru Ru Ru Ru Ru Ru Ru Ru Ru Ru Ru Ru Ru Ru Ru Ru Ru Ru Ru Ru Ru Ru Ru Ru Ru Ru Ru Ru Ru Ru Ru Ru Ru Ru Ru Ru In", "lowest_form_A": [[9.99, 3.34, 18.35], [12.06, 1.21, 18.32], [2.09, 4.08, 18.36], [14.12, -0.96, 18.36], [4.12, 1.94, 18.35], [5.0, 4.84, 18.37], [0.02, 6.22, 18.4], [6.19, -0.24, 18.4], [7.04, 2.65, 18.37], [7.91, 5.51, 18.37], [8.33, -2.35, 18.4], [9.15, 0.51, 18.36], [11.24, -1.65, 18.35], [8.7, 2.21, 19.55], [10.82, 0.04, 19.5], [11.66, 2.86, 19.5], [12.87, -2.19, 19.55], [2.87, 0.72, 19.5], [3.78, 3.61, 19.55], [9.57, 5.0, 19.54], [4.91, -1.5, 19.53], [5.77, 1.47, 19.54], [6.65, 4.33, 19.54], [1.76, 5.74, 19.53], [7.88, -0.61, 19.53], [4.61, 6.52, 19.54], [1.18, 5.91, 21.86], [5.34, -1.08, 21.86], [3.97, 1.2, 21.75], [2.53, 3.52, 21.76], [3.86, 5.81, 21.76], [8.02, -1.2, 21.86], [6.76, 1.18, 21.76], [5.32, 3.51, 21.74], [6.6, 5.89, 21.74], [10.68, -1.15, 21.75], [9.41, 1.17, 21.76], [8.02, 3.59, 21.74], [9.32, 6.0, 21.76], [13.42, -1.06, 21.76], [12.06, 1.21, 21.77], [10.7, 3.58, 21.75], [7.53, 7.25, 12.27], [9.52, 5.1, 12.29], [5.01, -1.39, 12.34], [0.74, 2.98, 12.32], [1.66, 5.82, 12.32], [7.89, -0.78, 12.41], [2.96, 0.84, 12.29], [3.74, 3.68, 12.3], [4.61, 6.48, 12.29], [10.84, -0.02, 12.12], [5.81, 1.52, 12.29], [6.64, 4.37, 12.31], [8.69, 2.22, 12.34], [-1.65, 6.76, 13.49], [0.39, 4.63, 13.49], [1.24, 7.47, 13.52], [2.46, 2.48, 13.45], [3.32, 5.34, 13.49], [9.6, -1.17, 13.44], [4.57, 0.29, 13.48], [5.39, 3.17, 13.47], [6.27, 6.05, 13.46], [12.48, -0.42, 13.4], [7.46, 0.97, 13.48], [8.3, 3.88, 13.48], [10.38, 1.69, 13.41], [7.91, 5.56, 14.68], [9.97, 3.4, 14.68], [0.0, 6.28, 14.68], [12.04, 1.23, 14.61], [2.07, 4.12, 14.68], [2.91, 7.0, 14.7], [3.32, -0.93, 14.66], [4.14, 1.96, 14.68], [4.99, 4.85, 14.69], [11.23, -1.63, 14.63], [6.22, -0.21, 14.69], [7.05, 2.65, 14.68], [9.16, 0.51, 14.65], [9.56, 5.06, 15.93], [11.64, 2.9, 15.9], [1.66, 5.79, 15.94], [2.89, 0.75, 15.9], [3.74, 3.64, 15.91], [4.58, 6.52, 15.92], [4.98, -1.42, 15.94], [5.8, 1.47, 15.93], [6.65, 4.35, 15.92], [12.89, -2.14, 15.91], [7.9, -0.69, 15.93], [8.72, 2.17, 15.91], [10.81, 0.02, 15.88], [8.31, 3.84, 17.16], [10.39, 1.68, 17.15], [0.41, 4.57, 17.17], [12.48, -0.46, 17.14], [2.48, 2.42, 17.15], [3.33, 5.31, 17.17], [9.15, 6.73, 17.16], [4.56, 0.25, 17.17], [5.38, 3.15, 17.16], [6.25, 6.03, 17.16], [6.65, -1.91, 17.2], [7.47, 0.98, 17.16], [9.56, -1.18, 17.16], [10.68, 0.43, 1.59], [9.36, 2.76, 1.55], [8.01, 5.09, 1.52], [6.64, 7.44, 1.54], [2.59, 0.38, 1.58], [1.27, 2.76, 1.59], [-0.08, 5.09, 1.53], [-1.46, 7.41, 1.53], [5.28, 0.39, 1.53], [3.95, 2.74, 1.55], [2.61, 5.11, 1.54], [1.24, 7.44, 1.5], [7.98, 0.42, 1.54], [6.64, 2.75, 1.52], [5.3, 5.11, 1.52], [3.94, 7.46, 1.53], [9.33, -0.38, 3.65], [8.0, 1.97, 3.66], [6.65, 4.3, 3.64], [5.29, 6.64, 3.66], [1.24, -0.39, 3.67], [-0.11, 1.97, 3.68], [-1.46, 4.31, 3.65], [-2.82, 6.63, 3.64], [3.95, -0.4, 3.65], [2.61, 1.96, 3.69], [1.25, 4.31, 3.66], [-0.1, 6.64, 3.64], [6.64, -0.39, 3.64], [5.3, 1.95, 3.66], [3.95, 4.3, 3.65], [2.59, 6.64, 3.65], [8.0, 0.39, 5.82], [6.65, 2.73, 5.8], [5.3, 5.06, 5.83], [3.94, 7.39, 5.79], [10.71, 0.39, 5.78], [9.37, 2.74, 5.8], [7.99, 5.07, 5.82], [6.64, 7.4, 5.81], [2.6, 0.37, 5.8], [1.24, 2.71, 5.82], [-0.11, 5.07, 5.82], [-1.47, 7.4, 5.82], [5.3, 0.38, 5.81], [3.97, 2.71, 5.83], [2.6, 5.06, 5.83], [1.24, 7.4, 5.8], [9.4, -0.45, 7.84], [8.04, 1.98, 7.88], [6.65, 4.26, 7.95], [5.26, 6.6, 7.95], [12.01, -0.4, 7.89], [10.69, 1.89, 7.94], [9.34, 4.3, 7.94], [7.98, 6.62, 7.93], [3.95, -0.43, 7.91], [2.61, 1.9, 7.91], [1.24, 4.25, 7.92], [-0.12, 6.62, 7.93], [6.65, -0.42, 7.9], [5.34, 1.91, 7.95], [3.95, 4.24, 7.94], [2.58, 6.59, 7.95], [6.67, 2.75, 10.13], [5.27, 5.01, 10.09], [3.87, 7.33, 10.11], [9.52, 2.87, 10.13], [7.97, 5.11, 10.1], [6.52, 7.46, 10.05], [2.56, 0.28, 9.97], [1.29, 2.61, 10.01], [-0.04, 5.11, 10.05], [-1.46, 7.37, 10.07], [5.25, 0.28, 10.09], [3.99, 2.6, 10.09], [2.57, 4.96, 10.07], [1.21, 7.36, 10.07], [8.24, 0.47, 10.08]], "top_of_the_easiest_route_A": [[9.99, 3.34, 18.35], [12.06, 1.21, 18.32], [2.09, 4.08, 18.36], [14.12, -0.96, 18.36], [4.12, 1.94, 18.35], [5.0, 4.84, 18.37], [0.02, 6.22, 18.4], [6.19, -0.24, 18.4], [7.04, 2.65, 18.37], [7.91, 5.51, 18.37], [8.33, -2.35, 18.4], [9.15, 0.51, 18.36], [11.24, -1.65, 18.35], [8.7, 2.21, 19.55], [10.82, 0.04, 19.5], [11.66, 2.86, 19.5], [12.87, -2.19, 19.55], [2.87, 0.72, 19.5], [3.78, 3.61, 19.55], [9.57, 5.0, 19.54], [4.91, -1.5, 19.53], [5.77, 1.47, 19.54], [6.65, 4.33, 19.54], [1.76, 5.74, 19.53], [7.88, -0.61, 19.53], [4.61, 6.52, 19.54], [1.18, 5.91, 21.86], [5.34, -1.08, 21.86], [3.97, 1.2, 21.75], [2.53, 3.52, 21.76], [3.86, 5.81, 21.76], [8.02, -1.2, 21.86], [6.76, 1.18, 21.76], [5.32, 3.51, 21.74], [6.6, 5.89, 21.74], [10.68, -1.15, 21.75], [9.41, 1.17, 21.76], [8.02, 3.59, 21.74], [9.32, 6.0, 21.76], [13.42, -1.06, 21.76], [12.06, 1.21, 21.77], [10.7, 3.58, 21.75], [7.54, 7.2, 12.31], [9.55, 5.03, 12.31], [5.04, -1.48, 12.32], [0.77, 2.87, 12.26], [1.71, 5.73, 12.15], [7.91, -0.76, 12.35], [3.0, 0.73, 12.33], [3.74, 3.61, 12.34], [4.61, 6.47, 12.33], [10.85, -0.11, 12.31], [5.83, 1.43, 12.33], [6.66, 4.4, 12.34], [8.74, 2.12, 12.27], [-1.62, 6.7, 13.49], [0.42, 4.54, 13.44], [1.27, 7.39, 13.48], [2.47, 2.39, 13.46], [3.32, 5.29, 13.49], [9.57, -1.23, 13.51], [4.62, 0.22, 13.49], [5.4, 3.13, 13.48], [6.27, 6.01, 13.49], [12.53, -0.49, 13.46], [7.48, 0.93, 13.5], [8.3, 3.82, 13.46], [10.38, 1.62, 13.45], [7.93, 5.51, 14.68], [9.97, 3.33, 14.67], [0.04, 6.22, 14.66], [12.07, 1.18, 14.65], [2.07, 4.08, 14.65], [2.91, 6.95, 14.67], [3.35, -0.98, 14.68], [4.17, 1.92, 14.69], [5.0, 4.8, 14.69], [11.25, -1.69, 14.68], [6.24, -0.26, 14.69], [7.06, 2.63, 14.67], [9.14, 0.46, 14.67], [9.58, 5.03, 15.92], [11.64, 2.88, 15.9], [1.67, 5.76, 15.93], [2.91, 0.72, 15.9], [3.74, 3.61, 15.91], [4.58, 6.49, 15.93], [5.0, -1.46, 15.93], [5.82, 1.44, 15.92], [6.66, 4.32, 15.92], [12.91, -2.17, 15.92], [7.9, -0.73, 15.94], [8.73, 2.15, 15.91], [10.82, -0.0, 15.91], [8.32, 3.83, 17.16], [10.4, 1.68, 17.15], [0.42, 4.56, 17.16], [12.49, -0.48, 17.16], [2.48, 2.41, 17.15], [3.33, 5.29, 17.16], [9.16, 6.71, 17.16], [4.57, 0.24, 17.17], [5.39, 3.13, 17.16], [6.25, 6.02, 17.16], [6.65, -1.92, 17.2], [7.47, 0.97, 17.16], [9.57, -1.2, 17.17], [10.67, 0.46, 1.58], [9.35, 2.8, 1.54], [8.0, 5.12, 1.52], [6.62, 7.46, 1.55], [2.58, 0.41, 1.58], [1.26, 2.8, 1.59], [-0.09, 5.12, 1.53], [-1.47, 7.44, 1.54], [5.27, 0.42, 1.53], [3.94, 2.78, 1.54], [2.6, 5.15, 1.54], [1.23, 7.47, 1.51], [7.97, 0.45, 1.53], [6.63, 2.78, 1.53], [5.29, 5.14, 1.52], [3.92, 7.5, 1.53], [9.32, -0.33, 3.65], [7.98, 2.02, 3.64], [6.63, 4.36, 3.63], [5.26, 6.7, 3.66], [1.21, -0.34, 3.67], [-0.13, 2.03, 3.66], [-1.47, 4.37, 3.66], [-2.84, 6.69, 3.66], [3.93, -0.35, 3.65], [2.58, 2.01, 3.67], [1.23, 4.38, 3.65], [-0.12, 6.7, 3.66], [6.62, -0.34, 3.65], [5.29, 2.0, 3.64], [3.94, 4.36, 3.65], [2.58, 6.71, 3.66], [7.97, 0.47, 5.8], [6.63, 2.82, 5.81], [5.26, 5.15, 5.8], [3.91, 7.49, 5.84], [10.67, 0.48, 5.79], [9.35, 2.83, 5.79], [7.98, 5.15, 5.81], [6.6, 7.48, 5.82], [2.55, 0.46, 5.8], [1.23, 2.83, 5.8], [-0.15, 5.17, 5.8], [-1.51, 7.49, 5.82], [5.27, 0.45, 5.8], [3.93, 2.79, 5.77], [2.58, 5.15, 5.81], [1.22, 7.49, 5.83], [9.31, -0.27, 7.92], [8.03, 2.05, 7.85], [6.62, 4.44, 7.87], [5.21, 6.67, 7.96], [11.98, -0.32, 7.9], [10.72, 2.08, 7.88], [9.32, 4.39, 7.95], [7.94, 6.71, 7.95], [3.87, -0.28, 7.91], [2.57, 2.06, 7.91], [1.21, 4.43, 7.87], [-0.17, 6.76, 7.94], [6.63, -0.28, 7.93], [5.28, 2.01, 7.86], [3.91, 4.32, 7.87], [2.58, 6.68, 7.98], [7.96, 0.48, 10.09], [3.84, 7.7, 10.12], [10.62, 0.55, 9.97], [9.66, 2.94, 10.12], [8.08, 5.24, 10.14], [6.48, 7.47, 10.08], [2.41, 0.52, 10.0], [1.69, 3.35, 10.13], [-0.1, 5.31, 10.07], [-1.62, 7.61, 10.09], [5.25, 0.33, 10.06], [4.05, 2.56, 10.13], [4.07, 5.2, 10.23], [1.22, 7.54, 10.06], [6.75, 2.9, 10.09]]}, "run_times": ["search for forms and paths on the learned potential PET-MAD, 19 runs (95 to 187 atoms): 2 to 2,352 s each on 8 vCPUs (AMD EPYC, Intel Xeon).", "search for forms and paths on the learned potential PET-MAD, 2 runs (186 to 188 atoms): 3,415 to 13,111 s each on 16 vCPUs (AMD EPYC).", "force constants on the learned potential PET-MAD, from which DFT's optimiser starts, 17 runs (186 to 187 atoms): 57 to 375 s each on 8 vCPUs (AMD EPYC, Intel Xeon).", "r²SCAN relaxations of forms, paths and saddles in the DFT code, 21 runs (186 to 187 atoms): 19 to 138 s each on one H100.", "r²SCAN single point, with a search for lower electronic states, in the DFT code, 10 runs (186 to 187 atoms): 78 to 100 s each on one H100.", "PBEsol stresses of the perfect crystal, for its lattice, in the DFT code (2 atoms): 13 s on 16 vCPUs (AMD EPYC).", "PBEsol single point, with a search for lower electronic states, in the DFT code, 4 runs (186 to 187 atoms): 42 to 56 s each on one H100.", "RPBE stresses of the perfect crystal, for its lattice, in the DFT code (2 atoms): 13 s on 16 vCPUs (AMD EPYC).", "RPBE single point, with a search for lower electronic states, in the DFT code, 4 runs (186 to 187 atoms): 44 to 61 s each on one H100.", "r²SCAN single point, with a search for lower electronic states, in the DFT code (187 atoms): 119 s on one H200.", "PBEsol single point, with a search for lower electronic states, in the DFT code (187 atoms): 71 s on one H200.", "RPBE single point, with a search for lower electronic states, in the DFT code (187 atoms): 74 s on one H200.", "r²SCAN relaxations of forms, paths and saddles in the DFT code, 7 runs (95 to 96 atoms): 253 to 797 s each on 8 vCPUs (AMD EPYC 9755).", "r²SCAN single point, with a search for lower electronic states, in the DFT code, 7 runs (95 to 96 atoms): 584 to 1,450 s each on 8 vCPUs (AMD EPYC, AMD EPYC 9755).", "PBEsol single point, with a search for lower electronic states, in the DFT code, 5 runs (95 to 96 atoms): 355 to 726 s each on 8 vCPUs (AMD EPYC, AMD EPYC 9755).", "RPBE single point, with a search for lower electronic states, in the DFT code, 5 runs (95 to 96 atoms): 338 to 897 s each on 8 vCPUs (AMD EPYC, AMD EPYC 9755)."]}